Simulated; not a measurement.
{"formula": "Fr2Cd2Te2S", "space_group": "C2/m", "property": "band gap", "method": {"name": "HSE06, without phonons or spin–orbit coupling, but for the values that name the coupling", "program": "dft", "known_error": "In our tests on 150 semiconductors to which it gave 1 to 4 eV, HSE06 missed the measured gap by 0.3 eV on average, and was up to about 1 eV too narrow in ionic ones."}, "notes": ["The change that spin–orbit coupling makes to the gap is from HSE06 made self-consistent with it.", "In our tests on 16 gaps under 4 eV, HSE06 with the coupling was 0.2 eV narrower than measured on average, and it can be 1 eV narrower in an ionic crystal.", "The remaining notes are on the crystal's structure and ground state.", "Nearly all the compounds of Fr from which the hull is built are copies of like elements' compounds, so a missing competing phase is likelier than usual."], "values": {"band_gap_eV": 2.31, "gap_type": "direct", "valence_top_at": "Γ", "conduction_bottom_at": "Γ", "least_direct_gap_eV": 2.31, "band_gap_with_spin_orbit_eV": 2.1, "least_direct_gap_with_spin_orbit_eV": 2.1}, "structure": {"cell": {"a": 14.722, "b": 4.659, "c": 9.098, "beta": 121.58}, "sites": [["Fr", "4i", 0.4425, 0, 0.6791], ["Cd", "4i", 0.1871, 0, 0.0693], ["Te", "4i", 0.1914, 0, 0.7495], ["S", "2a", 0, 0, 0]], "relaxed_in": "r²SCAN+rVV10", "starting_structure": "a guess, made by putting other elements into another crystal's structure, with its cell estimated from like compounds, by learned potentials and a fit to DFT's volumes"}, "ground_state": {"method": "r²SCAN+rVV10", "program": "dft", "energy_above_hull_meV_per_atom": 11, "band_gap_eV": 1.89, "band_gap_with_spin_orbit_eV": 1.73, "magnetic_order": "none"}, "run_times": {"this_property": ["HSE06 single point with band energies (7 atoms, 45 k-points, bands at 6 k-points): 39 s on 16 vCPUs (AMD EPYC).", "HSE06 single point (7 atoms, 24 k-points): 14 s on 16 vCPUs (Intel Xeon).", "HSE06+SOC single point (7 atoms, 24 k-points): 4.0 min on 32 vCPUs (Intel Xeon).", "Together these used 2.4 vCPU-hours."]}}